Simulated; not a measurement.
{"subject": "A substitution in water: the Si–O bond of Si(OH)₃–OH, attacked in water by OH⁻, with no further water molecules", "context": "The molecule can be a dissolved product of etching. The etchant is met in TMAH, KOH and ammonia baths. Clusters and etchants are crossed systematically, so this needn't be a workable etch, and one step's rate isn't a film's etch rate.", "cluster_smiles": "O[Si:1](O)(O)[OH:2]", "etchant_smiles": "[OH-:3]", "numbered_atoms": "1 is the centre, 2 leaves it, and 3 or an atom like it attacks. Protons on N, O, S and halogens are free to move, so the names are of the starting forms.", "total_charge": -1, "method": {"search": "A learned potential (OrbMol-v2), with a correction for the solvent that we fitted to DFT, searched at random for the complexes, intermediates and saddles, with protons passing directly or by way of the other molecules. It kept only paths on which the named etchant breaks the named bond, though a water may bind the centre too, and which leave the cluster's other bonds whole. So an attack by another of the molecules, on another bond or on a capping group may be faster. Most of that search ran on a quicker network that we taught to copy the potential, which then refined the lowest. All structures are closed shells, so no path by way of radicals, or of the solid's own electrons and holes, was searched.", "structures_and_vibrations": "B3LYP-D4 in PySCF, in a C-PCM continuum of water with SMD's radii (but at least 2 Å for metals), then converged the lowest candidates, followed each saddle downhill to both its ends by relaxations in short steps, and gave the vibrations, by differences of its forces. Its basis is def2-SVP on H to F, and def2-TZVP on heavier atoms without the main groups' f functions, with diffuse functions on N, chalcogens and halogens. Every structure, vibration and energy here is from DFT or beyond. ", "energies": "Final energies are single points by PySCF, in the def2-TZVPD basis with density fitting, in SMD's continuum of water at 25 °C, with SMD18's radii for Br and I and at least 2 Å for each metal. Elements past Kr have def2's scalar-relativistic core potentials, and there is no other relativity, no spin–orbit coupling and no counterpoise correction. The second continuum is C-PCM, with 1.2 times the van der Waals radii (1.32 Å for H, and at least 2.4 Å for metals) and no surface tensions. The values in a vacuum are on the same structures. There most ions with two or more negative charges don't bind their last electrons, which only the basis holds in. CCSD(T) is a composite estimate of its basis limit in a vacuum, with ωB97M-V's solvation energy added: Hartree–Fock in quadruple zeta, MP2's correlation extrapolated from triple and quadruple zeta (both by PySCF), and Psi4's DLPNO-CCSD(T) less its local MP2 in triple zeta, with its normal cut-offs, but for a tight one on pairs and looser ones on triples. The bases are jun-cc-pV(n+d)Z for H, B to F and Al to Cl, cc-pwCVnZ for the d block, and aug-cc-pwCVnZ less its highest diffuse shell for the heavier p block, with core potentials from Cu on. The d block's outer cores and the heavier p block's d shells are correlated, and other cores are frozen. On 14 small reactions of ours, the local approximation was 0.014 eV (0.6% of their mean size) from canonical CCSD(T) on average, and at most 0.04 eV (3%), and bound every complex a little too weakly.", "charges_and_bond_orders": "Charges, Wiberg's bond orders (both in intrinsic atomic orbitals) and frontier levels are ωB97M-V's in SMD. Atoms are numbered by their lines in that point's own structure, and angles are in degrees.", "free_energies": "A free energy adds to each method's energy the zero-point and thermal terms of a rigid rotor and harmonic oscillator, with Grimme's free-rotor entropy for soft modes, at 1 mol/L. Each state is the lowest arrangement that was found for it, with no symmetry number or entropy of conformers, so values are for one bond. Changes of conformer and of hydrogen bonds, the moves of protons away from an intermediate's centre or within the reactants' and products' complexes, and a metal's uptake of water are all taken to be fast.", "barriers_and_rates": "The barrier is the largest rise in free energy along the path, from the separate reactants, their complex, or any intermediate that is reached before that rise's top. B3LYP-D4, with estimated thermal terms, judges which minima off the path are so reached. But where such a minimum seemed deep enough to raise the barrier, and its way in lay within about 30 kJ/mol of that top, ωB97M-V at 25 °C settles it for all methods. Every method's barrier is along the path that is lowest by ωB97M-V, which needn't be its own lowest. Rates are Eyring's, with no tunnelling or recrossing. The continuum is that of pure water at 25 °C at every temperature, which is a rough stand-in for a hot or concentrated bath, and its own entropy is counted in the energy. Bringing molecules together costs a gas's entropy here, so a barrier from the separate reactants probably grows too fast with temperature, by roughly 15 kJ/mol in 100 K, and these rates give no reliable activation energy."}, "known_errors": "These calculations missed their check against measurements, in every method. On 31 measured rates of molecules in water, ωB97M-V's barriers are 13 kJ/mol (17%) off on average, which is over a hundredfold in rate. It orders 49 of 53 clearly different pairs of molecules' rates rightly, but its differences are about as far off as the measured ones are large. Against 19 etch rates of Si, Ge and their compounds, each taken as one site's barrier, it's 27 kJ/mol (30%) off, and orders only 16 of 21 clear pairs rightly, so it doesn't predict selectivities. Its 22 activation energies are 30 kJ/mol (51%) too low on average. No molecule tested an oxidation, fluoride's attack on Si, or any bond of Si or Ge but Si–O, and nothing tested HfO₂, ZrO₂, a low-k film or any III–V compound but AlN. For Si–O bonds, ωB97M-V's barriers are 13 kJ/mol (19%) too high on average for four methylsiloxanes with H₃O⁺ and OH⁻, but 30 (30%) too low against six etch rates of silica. The continuum alone hydrates a small ion too weakly, so with few waters the separate reactants lie too high, by tens of kJ/mol where there are none, and the levels above them are too low. The barrier can still be much higher, with so little water to carry a proton or hydrate the group that leaves. Water's own path also runs in such a bath, so a barrier above water's doesn't mean that this etchant slows the step. In our own tests, three new searches in place of the one, with an earlier and less thorough way of following them up, moved 102 barriers by 4 kJ/mol (6%) on average, 13 of them by over 10, and by at most 26. Converging and vibrating the structures again in a triple-zeta basis on every atom moved 21 smaller cases' barriers by 1.2 kJ/mol (1.4%) on average, and by at most 4. The forces leave out the grid's response. Adding it, on a finer grid, moved 34 structures' free energies by 0.3 kJ/mol on average (0.4% of a typical barrier), and by at most 3.", "separate_reactants": {"about": "The zero of every level is the cluster alone at 1 mol/L, and the etchant together with its waters at 1 mol/L, each in the continuum.", "cluster": {"centre": "Si2", "centre's_charge": 1.97, "centre's_neighbours": [{"atoms": "Si2–O5", "group": "OH, which leaves", "length_ang": 1.635, "bond_order": 0.75, "charge": -0.92, "hydrogen_bonds_accepted": 0}, {"atoms": "Si2–O1", "group": "OH", "length_ang": 1.635, "bond_order": 0.75, "charge": -0.92, "hydrogen_bonds_accepted": 0, "angle_from_the_leaving_atom": 114}, {"atoms": "Si2–O3", "group": "OH", "length_ang": 1.635, "bond_order": 0.75, "charge": -0.92, "hydrogen_bonds_accepted": 0, "angle_from_the_leaving_atom": 101}, {"atoms": "Si2–O4", "group": "OH", "length_ang": 1.635, "bond_order": 0.75, "charge": -0.92, "hydrogen_bonds_accepted": 0, "angle_from_the_leaving_atom": 114}], "highest_filled_eV": -11.397, "lowest_empty_eV": 0.559}, "etchant_with_its_waters": {"molecules": "OH⁻", "highest_filled_eV": -9.125}}, "mechanism": "associative: the centre takes a new group, and the bond breaks afterwards", "lowest_path_found": [{"point": "the reactants' complex", "molecules": "SiH₃O₄⁻ + H₂O", "free_energy_at_25_C_kJ_per_mol": {"ωB97M-V": -52.1, "PBE0-D3(BJ)": -55.8, "r²SCAN-D4": -58.3, "LC-ωPBE-D3(BJ)": -50.5, "CCSD(T)": -53.2, "ωB97M-V in C-PCM": -70.6}, "energy_without_thermal_terms_by_ωB97M-V_kJ_per_mol": -85.9, "centre": "Si2", "centre's_charge": 1.88, "centre's_neighbours": [{"atoms": "Si2–O5", "group": "OH, which leaves", "length_ang": 1.672, "bond_order": 0.68, "charge": -0.94, "hydrogen_bonds_accepted": 0}, {"atoms": "Si2–O1", "group": "OH", "length_ang": 1.666, "bond_order": 0.68, "charge": -0.94, "hydrogen_bonds_accepted": 0, "angle_from_the_leaving_atom": 103}, {"atoms": "Si2–O3", "group": "OH", "length_ang": 1.665, "bond_order": 0.68, "charge": -0.94, "hydrogen_bonds_accepted": 0, "angle_from_the_leaving_atom": 108}, {"atoms": "Si2–O4", "group": "O", "length_ang": 1.574, "bond_order": 1.04, "charge": -1.16, "hydrogen_bonds_accepted": 1, "angle_from_the_leaving_atom": 114}], "imaginary_modes_counted_as_real_per_cm": ["56i"]}, {"point": "saddle 1", "what": "Between the two ends of its descents, Si2–O6 forms.", "unstable_mode_per_cm": "196i", "that_mode_mostly_changes": ["Si2–O6"], "free_energy_at_25_C_kJ_per_mol": {"ωB97M-V": 2.8, "PBE0-D3(BJ)": 4.9, "r²SCAN-D4": -0.6, "LC-ωPBE-D3(BJ)": 8.9, "CCSD(T)": 5.3, "ωB97M-V in C-PCM": -19.3}, "energy_without_thermal_terms_by_ωB97M-V_kJ_per_mol": -38.3, "centre": "Si2", "centre's_charge": 1.91, "centre's_neighbours": [{"atoms": "Si2–O5", "group": "OH, which leaves", "length_ang": 1.657, "bond_order": 0.72, "charge": -0.95, "hydrogen_bonds_accepted": 0}, {"atoms": "Si2–O1", "group": "OH", "length_ang": 1.654, "bond_order": 0.72, "charge": -0.92, "hydrogen_bonds_accepted": 0, "angle_from_the_leaving_atom": 117}, {"atoms": "Si2–O3", "group": "OH", "length_ang": 1.657, "bond_order": 0.72, "charge": -0.95, "hydrogen_bonds_accepted": 0, "angle_from_the_leaving_atom": 116}, {"atoms": "Si2–O4", "group": "OH", "length_ang": 1.67, "bond_order": 0.68, "charge": -0.94, "hydrogen_bonds_accepted": 0, "angle_from_the_leaving_atom": 102}, {"atoms": "Si2–O6", "group": "OH", "length_ang": 2.404, "bond_order": 0.21, "charge": -1.1, "hydrogen_bonds_accepted": 0, "angle_from_the_leaving_atom": 77}]}, {"point": "intermediate 1", "what": "an adduct", "molecules": "SiH₅O₅⁻", "free_energy_at_25_C_kJ_per_mol": {"ωB97M-V": -36.2, "PBE0-D3(BJ)": -33.4, "r²SCAN-D4": -38.9, "LC-ωPBE-D3(BJ)": -33.0, "CCSD(T)": -36.9, "ωB97M-V in C-PCM": -56.9}, "energy_without_thermal_terms_by_ωB97M-V_kJ_per_mol": -85.0, "centre": "Si2", "centre's_charge": 1.87, "centre's_neighbours": [{"atoms": "Si2–O5", "group": "OH, which leaves", "length_ang": 1.702, "bond_order": 0.66, "charge": -0.94, "hydrogen_bonds_accepted": 0}, {"atoms": "Si2–O1", "group": "OH", "length_ang": 1.701, "bond_order": 0.66, "charge": -0.95, "hydrogen_bonds_accepted": 0, "angle_from_the_leaving_atom": 124}, {"atoms": "Si2–O3", "group": "OH", "length_ang": 1.764, "bond_order": 0.56, "charge": -0.98, "hydrogen_bonds_accepted": 0, "angle_from_the_leaving_atom": 89}, {"atoms": "Si2–O4", "group": "OH", "length_ang": 1.705, "bond_order": 0.66, "charge": -0.95, "hydrogen_bonds_accepted": 0, "angle_from_the_leaving_atom": 119}, {"atoms": "Si2–O6", "group": "OH", "length_ang": 1.781, "bond_order": 0.56, "charge": -0.98, "hydrogen_bonds_accepted": 0, "angle_from_the_leaving_atom": 89}]}, {"point": "saddle 2", "what": "Between the two ends of its descents, Si2–O5 breaks.", "unstable_mode_per_cm": "196i", "that_mode_mostly_changes": ["Si2–O5"], "free_energy_at_25_C_kJ_per_mol": {"ωB97M-V": 1.9, "PBE0-D3(BJ)": 4.0, "r²SCAN-D4": -1.5, "LC-ωPBE-D3(BJ)": 7.9, "CCSD(T)": 4.4, "ωB97M-V in C-PCM": -20.3}, "energy_without_thermal_terms_by_ωB97M-V_kJ_per_mol": -38.3, "centre": "Si2", "centre's_charge": 1.91, "centre's_neighbours": [{"atoms": "Si2–O5", "group": "OH, which leaves", "length_ang": 2.399, "bond_order": 0.21, "charge": -1.1, "hydrogen_bonds_accepted": 0}, {"atoms": "Si2–O1", "group": "OH", "length_ang": 1.657, "bond_order": 0.72, "charge": -0.95, "hydrogen_bonds_accepted": 0, "angle_from_the_leaving_atom": 77}, {"atoms": "Si2–O3", "group": "OH", "length_ang": 1.67, "bond_order": 0.68, "charge": -0.94, "hydrogen_bonds_accepted": 0, "angle_from_the_leaving_atom": 177}, {"atoms": "Si2–O4", "group": "OH", "length_ang": 1.654, "bond_order": 0.72, "charge": -0.92, "hydrogen_bonds_accepted": 0, "angle_from_the_leaving_atom": 86}, {"atoms": "Si2–O6", "group": "OH", "length_ang": 1.657, "bond_order": 0.71, "charge": -0.95, "hydrogen_bonds_accepted": 0, "angle_from_the_leaving_atom": 77}]}, {"point": "the products' complex", "molecules": "SiH₃O₄⁻ + H₂O", "free_energy_at_25_C_kJ_per_mol": {"ωB97M-V": -52.9, "PBE0-D3(BJ)": -56.5, "r²SCAN-D4": -59.2, "LC-ωPBE-D3(BJ)": -51.3, "CCSD(T)": -54.0, "ωB97M-V in C-PCM": -71.5}, "energy_without_thermal_terms_by_ωB97M-V_kJ_per_mol": -86.1, "centre": "Si2", "centre's_charge": 1.88, "centre's_neighbours": [{"atoms": "Si2–O5", "group": "OH₂, which leaves", "length_ang": 3.635, "bond_order": 0, "charge": -0.88, "hydrogen_bonds_accepted": 0}, {"atoms": "Si2–O1", "group": "OH", "length_ang": 1.672, "bond_order": 0.68, "charge": -0.94, "hydrogen_bonds_accepted": 0}, {"atoms": "Si2–O3", "group": "OH", "length_ang": 1.665, "bond_order": 0.68, "charge": -0.94, "hydrogen_bonds_accepted": 0}, {"atoms": "Si2–O4", "group": "OH", "length_ang": 1.666, "bond_order": 0.68, "charge": -0.94, "hydrogen_bonds_accepted": 0}, {"atoms": "Si2–O6", "group": "O", "length_ang": 1.574, "bond_order": 1.04, "charge": -1.16, "hydrogen_bonds_accepted": 1}]}], "barrier": {"at_25_C_kJ_per_mol": {"ωB97M-V": 54.9, "PBE0-D3(BJ)": 60.6, "r²SCAN-D4": 57.7, "LC-ωPBE-D3(BJ)": 59.4, "CCSD(T)": 58.5, "ωB97M-V in C-PCM": 51.3}, "range_over_the_methods_kJ_per_mol": 9.3, "that_range_as_percent_of_ωB97M-V's_barrier": 17, "by_ωB97M-V_it_runs": "from the reactants' complex to saddle 1", "its_parts_by_ωB97M-V_kJ_per_mol": {"energy_in_a_vacuum": 23.2, "the_continuum": 24.4, "zero_point_energy": 1.4, "thermal_enthalpy": -4.1, "minus_T_times_entropy": 10.0}, "the_same_rise_by_the_structures'_B3LYP-D4_kJ_per_mol": 68.8}, "rates": [{"celsius": 25, "barrier_by_ωB97M-V_kJ_per_mol": 54.9, "log10_of_the_rate_per_second_with_1_mol_per_L_of_etchant": {"ωB97M-V": 3.2, "PBE0-D3(BJ)": 2.2, "r²SCAN-D4": 2.7, "LC-ωPBE-D3(BJ)": 2.4, "CCSD(T)": 2.5, "ωB97M-V in C-PCM": 3.8}, "log10_of_the_dilute_rate_constant_from_the_separate_reactants_by_ωB97M-V_L_per_mol_s": "so high that the reactants' meeting would limit it"}, {"celsius": 80, "barrier_by_ωB97M-V_kJ_per_mol": 56.2, "log10_of_the_rate_per_second_with_1_mol_per_L_of_etchant": {"ωB97M-V": 4.6, "PBE0-D3(BJ)": 3.7, "r²SCAN-D4": 4.1, "LC-ωPBE-D3(BJ)": 3.9, "CCSD(T)": 4.0, "ωB97M-V in C-PCM": 5.1}}], "starts_in_the_search": 16203, "series": ["Si–OH, with OH or OSiH₃ on the centre, in which what changes is the number of OSiH₃ groups on the centre", "Si–OH, with OH or F on the centre, in which what changes is the number of F groups on the centre", "Si(OH)₃ bound to a precursor's leftover group, in which what changes is the group that leaves", "Si–OH, with OH or CH₃ on the centre, in which what changes is the number of CH₃ groups on the centre", "Si(OH)₃–OH with each etchant"], "structures_ang": {"the separate cluster": ["O -0.570 -1.533 0.011", "Si 0.000 -0.001 0.001", "O -1.111 1.107 -0.460", "O 1.263 -0.134 -1.029", "O 0.416 0.558 1.480", "H -1.345 -1.737 0.555", "H -1.536 1.007 -1.324", "H 1.793 0.654 -1.218", "H 1.091 0.079 1.984"], "the reactants' complex": ["O -1.237 -2.073 -0.008", "Si -0.327 -0.695 0.208", "O 0.141 -0.797 1.803", "O -1.045 0.676 -0.077", "O 1.013 -0.975 -0.753", "O 0.373 2.744 -0.831", "H -1.576 -2.229 -0.901", "H 0.631 -1.591 2.062", "H 0.651 3.187 -0.017", "H 1.545 -0.194 -0.966", "H -0.168 1.947 -0.520"], "saddle 1": ["O -1.676 -0.078 -0.078", "Si -0.144 -0.058 0.545", "O 0.661 1.391 0.536", "O -0.575 -0.209 2.151", "O 0.784 -1.409 0.306", "O 0.581 0.164 -1.737", "H -1.696 -0.014 -1.044", "H 0.936 1.512 -0.398", "H 0.152 -0.213 2.788", "H 1.053 -1.377 -0.634", "H -0.078 0.291 -2.434"], "intermediate 1": ["O 1.689 -0.136 0.357", "Si 0.022 0.060 0.076", "O 0.106 1.716 0.676", "O -0.438 0.619 -1.467", "O -1.181 -0.260 1.236", "O -0.054 -1.646 -0.432", "H 1.985 -1.028 0.127", "H 0.766 2.249 0.213", "H -0.526 -0.113 -2.093", "H -1.416 0.535 1.737", "H -0.955 -1.996 -0.430"], "saddle 2": ["O -0.202 1.561 -0.436", "Si 0.258 0.234 0.444", "O 1.029 0.935 1.748", "O 1.551 -0.639 -0.108", "O -0.942 -0.715 -1.405", "O -0.962 -0.614 1.179", "H -0.664 1.193 -1.218", "H 0.504 1.559 2.267", "H 1.347 -1.172 -0.889", "H -0.476 -1.285 -2.032", "H -1.443 -1.056 0.450"], "the products' complex": ["O 0.027 1.103 -1.050", "Si -0.195 -0.492 -0.598", "O 1.198 -1.334 -0.946", "O -1.272 -1.057 -1.737", "O 0.126 1.191 2.608", "O -0.597 -0.675 0.913", "H 0.399 1.682 -0.368", "H 1.541 -1.253 -1.848", "H -2.148 -0.645 -1.741", "H -0.135 0.464 1.956", "H 1.056 1.015 2.814"]}, "run_times": ["search by a learned potential (OrbMol-v2) plus a model of solvation (11 atoms): 794 s on 16 vCPUs (AMD EPYC).", "convergence of saddles, with the descents to their ends, by B3LYP-D4 in C-PCM water, in PySCF, 2 runs (11 atoms): 276 to 304 s each on 4 vCPUs (AMD EPYC).", "relaxation of the lowest candidates by B3LYP-D4 in C-PCM water, in PySCF, 6 runs (2 to 11 atoms): 13 to 210 s each on 4 vCPUs (AMD EPYC).", "vibrations by B3LYP-D4 in C-PCM water, in PySCF, 8 runs (2 to 11 atoms): 4 to 205 s each on 4 vCPUs (AMD EPYC, Intel Xeon).", "search by a learned potential (OrbMol-v2) plus a model of solvation, 3 runs (2 to 9 atoms): 10 to 208 s each on 4 vCPUs (AMD EPYC).", "def2-TZVPD single points in PySCF, in four functionals in SMD water, and in ωB97M-V also in C-PCM and a vacuum, 8 runs (2 to 11 atoms): 11 to 159 s each on 4 vCPUs (AMD EPYC, Intel Xeon)."]}